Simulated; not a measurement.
{"series": "Adsorption of InMe2(dmp) on bixbyite In₂O₃(111)", "what_changes": "how the surface is ended", "about": "These values are gathered from the members' own records, and the series may have further members that aren't given here. A pair of members is compared in the methods that have both. The methods disagree on it if two put it in opposite orders, each by more than any stated margin, and it's otherwise too close to tell if one is within that margin. Signs are counted likewise. A percentage is null where the mean size is within the margin. Agreement between methods doesn't show that they're right.", "quantities": [{"quantity": "adsorption energy, in eV", "methods_and_checks": ["Plane-wave PAW DFT, with one adsorbate in a periodic slab's cell. A learned potential proposed the poses, r²SCAN+rVV10 relaxed the best, and the other functionals took its lowest structure, which they relaxed again on metals and left as it was elsewhere, so another form may be lower in them. Each value is for the lowest structure found in which the adsorbate stays whole, counted from the clean slab and the free adsorbate, and is negative for binding. A member that reacted in every start, or in effect in its lowest structure, is missing. Reactions weren't searched for and no barrier was calculated, so a member with no remark on a lower product may be only metastable too. Members can also differ in their cell, as each one's coverage shows, and unlike surfaces in their slab's thickness and in how fully they're ended."], "members": [{"member": "fluorinated bixbyite In₂O₃(111), with 10.1 F per nm²", "note": "0.6 per nm²; C bonded to the surface's In at 2.16 Å, with 1 In–C bond much stretched, with 1 In–O and 1 In–F bonds of the slab opened; its class is unchecked against measurements; its own record has a doubt", "r²SCAN+rVV10": -2.43, "rev-vdW-DF2": -2.17, "RPBE-D3": -2.11, "HSE06-D3": -2.53, "ωB97M-V": -2.43}, {"member": "hydroxylated bixbyite In₂O₃(111), with 3.4 bridging OH per nm²", "note": "0.6 per nm²; In bonded to the surface's O at 2.27 Å, hydrogen-bonded, with 1 In–N bond much stretched; its class is unchecked against measurements; its own record has a doubt", "r²SCAN+rVV10": -1.46, "rev-vdW-DF2": -1.2, "RPBE-D3": -1.25, "HSE06-D3": -1.6, "ωB97M-V": -1.42}], "agreement": {"margin": 0.05, "all methods": {"on_each_member's_sign": {"agree": 2, "disagree": 0}, "on_each_pair's_order": {"agree": 1, "disagree": 0}}, "rev-vdW-DF2 against r²SCAN+rVV10": {"on_each_member's_sign": {"agree": 2, "disagree": 0}, "on_each_pair's_order": {"agree": 1, "disagree": 0}, "mean_difference": 0.26, "mean_absolute_difference_as_percent_of_the_mean_size": 13.4, "mean_absolute_difference_in_changes_between_members_as_percent_of_their_mean_size": 0.0}, "RPBE-D3 against r²SCAN+rVV10": {"on_each_member's_sign": {"agree": 2, "disagree": 0}, "on_each_pair's_order": {"agree": 1, "disagree": 0}, "mean_difference": 0.265, "mean_absolute_difference_as_percent_of_the_mean_size": 13.6, "mean_absolute_difference_in_changes_between_members_as_percent_of_their_mean_size": 11.3}, "HSE06-D3 against r²SCAN+rVV10": {"on_each_member's_sign": {"agree": 2, "disagree": 0}, "on_each_pair's_order": {"agree": 1, "disagree": 0}, "mean_difference": -0.12, "mean_absolute_difference_as_percent_of_the_mean_size": 6.2, "mean_absolute_difference_in_changes_between_members_as_percent_of_their_mean_size": 4.1}, "ωB97M-V against r²SCAN+rVV10": {"on_each_member's_sign": {"agree": 2, "disagree": 0}, "on_each_pair's_order": {"agree": 1, "disagree": 0}, "mean_difference": 0.02, "mean_absolute_difference_as_percent_of_the_mean_size": 1.0, "mean_absolute_difference_in_changes_between_members_as_percent_of_their_mean_size": 4.1}}}]}